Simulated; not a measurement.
{"material": "Immm Nb₃B₄(001) on F-43m BP(110)", "family": "metals on semiconductors and insulators", "design": {"substrate": "BP", "film": "Nb3B4", "fit": 1}, "method": "One abrupt interface between two stoichiometric slabs in vacuum, at 0 K, with the film strained to the substrate. Indices are on the axes of each space group's standard setting. Each crystal was relaxed beforehand in r²SCAN+rVV10 in VASP. The learned potential PET-MAD ranked its faces and endings, and with D3 chose the arrangement, and but for magnetic metals and some other magnets set the film's thinning and inner displacements and each slab's far face, which DFT holds as they are. r²SCAN+rVV10 in our DFT code (PAW, 480 eV, dipole correction) relaxed up to 6 Å on each side of the interface, and the same atoms of each slab alone, for up to three pairs of endings. The values are those of the pair with the highest work of separation less the cost of its two cuts, which is the potential's less what the bare slabs gain in DFT. Band edges are those of the unstrained bulk crystals in HSE06, plus any spin–orbit shift from r²SCAN in VASP, lined up by the atoms' potentials in each slab's middle, and followed to the interface along any field there.", "check_against_measurements": {"summary": "The barriers were compared with published measurements on 249 pairs, whatever face was measured and with a pair's two barriers related by its measured gap, and were 0.45 eV off for electrons and 0.53 for holes (root mean square), with the largest misses on wide gaps. Their differences between two substrates under one metal beat predicting none, though for electrons only narrowly without the gaps of over 5 eV, but those between two metals on one substrate didn't: they were 0.44 eV off against 0.38, though 70% of those measured at 0.2 eV or more had the right sign. The works were compared with those of 62 pairs, mostly from liquid drops on ceramics or glass and then raised by 28% (the median by which the solid metals' calculated surface energies exceed their liquids' measured surface tensions), and were 0.76 J/m² too high on average, most of all on nitrides, SiC and diamond, and their differences were worse than predicting none (1.04 against 0.54 J/m²). The dipole is unchecked. Where two metals' barriers were calculated to differ by 0.65 eV or more, the measured difference was typically a third of that, so a ranking of metals is the calculation's, and may not hold in real contacts. The 25 electron barriers that were calculated at 0.6 eV or less, with 1.5 eV or more for holes, were 0.5 eV too low on average. About a fifth of the library was added after this comparison: most of its magnets, ordered alloys and semimetals, every crystal of over 24 atoms, and those with Pr, Nd or a noble gas. Eleven electron barriers with those metals, seven of them Cr's, were then 0.77 eV off, or 0.43 without Cr on BN, which was 2.2 eV too low. Three more were stopped unfinished.", "properties": {"electron barrier": {"bar": "missed, with an error in a change of substrate of 0.63 eV, against a bar of 0.40 and 1.31 for predicting no change", "least_change_taken_as_resolved": "0.65 eV"}, "hole barrier": {"bar": "missed, with an error in a change of substrate of 0.80 eV, against a bar of 0.40 and 1.71 for predicting no change", "least_change_taken_as_resolved": "0.8 eV"}}, "failed": {"a barrier's change between two metals on one substrate": "an error of 0.44 eV, against a bar of 0.40 and 0.38 for predicting no change", "work of separation": "an error in a change of 1.04 J/m², against a bar of 0.45 and 0.54 for predicting no change"}}, "known_limit": "Against measurements of liquid metals on crystals with a gap, this method's works of separation did worse than predicting no change. They are those of ideal, clean faces, and can be many times the measured ones, above all on diamond, SiC and nitrides. Our DFT code often warns that a k-mesh, which is shifted off Γ, lacks the crystal's symmetry. For 107 bulk crystals with that warning, the HSE06 gaps were within 0.1 eV of VASP's. Its effect on the slabs is untested.", "warnings": ["Nothing tests how far the two crystals would react in time, or whether this interface could be grown. Other faces, endings or oxygen contents can give very different values."], "substrate": {"formula": "BP", "space_group": "F-43m", "lattice_lengths_A": [4.527, 4.527, 4.527], "face": "(110)", "cells_in_the_ending": 1, "outer_planes_before_relaxing": "BP, BP at 1.6 Å", "on_the_relaxed_bare_face": "each element's outermost atom lies at a depth of 0.0 Å for P and 0.5 Å for B", "hse06_gap_eV": 1.95, "r2scan_rvv10_gap_without_spin_orbit_coupling_eV": 1.38, "spin_orbit_coupling_included": false, "bare_ionisation_energy_eV": 6.09, "bare_electron_affinity_eV": 4.13}, "film": {"formula": "Nb3B4", "space_group": "Immm", "lattice_lengths_A": [3.141, 3.298, 14.069], "face": "(001)", "cells_in_the_ending": 1, "outer_planes_before_relaxing": "Nb, B at 0.7 Å, B at 1.7 Å, Nb at 2.6 Å", "on_the_relaxed_bare_face": "each element's outermost atom lies at a depth of 0.0 Å for Nb and 0.6 Å for B", "note": "The lattice lengths are the unstrained crystal's, and the bare levels the strained film's.", "bare_work_function_eV": 3.89}, "fit": "4 cells of Nb₃B₄(001) on 3 of BP(110), with [100] along [1-10], in 43.5 Å² and 140 atoms; the film is strained by +2.9% and +1.9% in the plane and −1.0% along its normal", "values": {"electron_barrier_eV": 1.38, "hole_barrier_eV": 0.57, "work_of_separation_J_per_m2": 3.49, "shortest_distance_across_A": 2.23, "interface_dipole_eV": -1.63}, "standard_errors": {}, "definitions": {"electron_barrier_eV": "The substrate's conduction edge less the Fermi level.", "hole_barrier_eV": "The Fermi level less the substrate's valence edge.", "work_of_separation_J_per_m2": "The energy to part the interface into two relaxed slabs, with the film still strained.", "shortest_distance_across_A": "The shortest distance between an atom of the substrate and one of the film.", "interface_dipole_eV": "How far joining raises the film's levels against the substrate's, from where a common vacuum level puts them."}, "search": ["the learned potential PET-MAD, with D3's dispersion, relaxed 32 placings, and has a work of separation of 3.37 J/m² for this one", "BP ends, before relaxing and in one cell of its face, in BP, BP at 1.6 Å", "Nb₃B₄ ends, before relaxing and in one cell of its face, in Nb, B at 0.7 Å, B at 1.7 Å, Nb at 2.6 Å"], "other_endings": [], "bonding": "shortest distance across 2.23 Å (Nb–B, the film's atom first); contacts within 1.17 times their covalent radii and 0.7 Å of both atoms' shortest: Nb–B 11.5 per nm² at 2.23–2.89 Å, Nb–P 13.8 per nm² at 2.58–2.74 Å", "structure": {"cell_A": [[3.201, 0.0, 0.0], [0.0, 13.581, 0.0], [0.0, 0.0, 48.0]], "symbols": "B P B P B P B P B P B P B P B P B P B P B P B P B P B P B P B P B P B P B P B P B P B P B P B P B P B P B P B P B P B P B P B P B P B P B P B P B P B P B P B P B P B P Nb B B Nb B B Nb Nb B B Nb B B Nb Nb B B Nb B B Nb Nb B B Nb B B Nb Nb B B Nb B B Nb Nb B B Nb B B Nb Nb B B Nb B B Nb Nb B B Nb B B Nb", "substrate_atoms": 84, "positions_from_the_learned_potential_A": [[1.6, 2.03, 6.97], [0.0, 1.09, 6.5], [0.0, 0.0, 8.22], [1.6, 3.43, 8.24], [1.6, 2.26, 9.85], [0.0, 1.13, 9.84], [0.0, 0.0, 11.45], [1.6, 3.4, 11.45], [1.6, 2.26, 13.05], [0.0, 1.13, 13.05], [0.0, 0.0, 14.65], [1.6, 3.4, 14.65], [1.6, 2.26, 16.25], [0.0, 1.13, 16.25], [0.0, 0.0, 17.85], [1.6, 3.4, 17.85], [1.6, 2.26, 19.45], [0.0, 1.13, 19.45], [0.0, 0.0, 21.05], [1.6, 3.4, 21.05], [1.6, 2.28, 22.64], [3.2, 1.15, 22.63], [3.2, 13.57, 24.2], [1.6, 3.4, 24.24], [1.6, 2.2, 25.76], [3.2, 1.1, 25.81], [3.2, 0.13, 27.49], [1.6, 3.17, 27.44], [1.6, 6.56, 6.97], [0.0, 5.61, 6.5], [0.0, 4.53, 8.22], [1.6, 7.95, 8.24], [1.6, 6.79, 9.85], [0.0, 5.66, 9.84], [0.0, 4.53, 11.45], [1.6, 7.92, 11.45], [1.6, 6.79, 13.05], [0.0, 5.66, 13.05], [0.0, 4.53, 14.65], [1.6, 7.92, 14.65], [1.6, 6.79, 16.25], [0.0, 5.66, 16.25], [0.0, 4.53, 17.85], [1.6, 7.92, 17.85], [1.6, 6.79, 19.45], [0.0, 5.66, 19.45], [0.0, 4.53, 21.05], [1.6, 7.92, 21.05], [1.6, 6.79, 22.67], [3.2, 5.66, 22.67], [3.2, 4.53, 24.28], [1.6, 7.89, 24.31], [1.6, 6.73, 25.96], [3.2, 5.58, 25.98], [0.0, 4.3, 27.49], [1.6, 8.1, 27.44], [1.6, 11.08, 6.97], [0.0, 10.14, 6.5], [0.0, 9.06, 8.22], [1.6, 12.48, 8.24], [1.6, 11.32, 9.85], [0.0, 10.18, 9.84], [0.0, 9.05, 11.45], [1.6, 12.45, 11.45], [1.6, 11.32, 13.05], [0.0, 10.19, 13.05], [0.0, 9.05, 14.65], [1.6, 12.45, 14.65], [1.6, 11.32, 16.25], [0.0, 10.19, 16.25], [0.0, 9.05, 17.85], [1.6, 12.45, 17.85], [1.6, 11.32, 19.45], [0.0, 10.19, 19.45], [0.0, 9.05, 21.05], [1.6, 12.45, 21.05], [1.6, 11.3, 22.63], [0.0, 10.16, 22.64], [3.2, 9.04, 24.26], [1.6, 12.47, 24.18], [1.6, 11.39, 25.78], [3.2, 10.3, 25.78], [3.2, 9.21, 27.29], [1.6, 12.53, 27.4], [1.59, 6.99, 41.5], [3.19, 5.29, 40.82], [1.59, 5.29, 39.89], [3.19, 6.99, 39.01], [1.59, 5.29, 38.11], [3.19, 8.69, 37.15], [1.59, 6.99, 36.45], [3.19, 5.29, 34.62], [1.59, 7.0, 33.93], [3.19, 6.99, 32.99], [1.59, 8.7, 32.07], [3.19, 6.98, 31.21], [1.59, 6.94, 30.37], [3.19, 8.64, 29.48], [1.59, 3.59, 41.5], [3.19, 1.89, 40.82], [1.59, 1.89, 39.89], [3.19, 3.59, 39.01], [1.59, 1.9, 38.11], [3.19, 5.29, 37.15], [1.59, 3.59, 36.45], [3.19, 1.9, 34.62], [1.59, 3.58, 33.93], [3.19, 3.58, 32.98], [1.59, 5.28, 32.11], [3.19, 3.58, 31.18], [1.59, 3.61, 30.34], [3.19, 5.27, 29.57], [1.59, 0.2, 41.5], [3.19, 12.08, 40.82], [1.59, 12.08, 39.89], [3.19, 0.2, 39.01], [1.59, 12.08, 38.11], [3.19, 1.9, 37.15], [1.59, 0.2, 36.45], [3.19, 12.08, 34.62], [1.59, 0.2, 33.9], [3.19, 0.2, 32.94], [1.59, 1.89, 32.04], [3.19, 0.22, 31.12], [1.59, 0.24, 30.25], [3.19, 1.91, 29.36], [1.59, 10.38, 41.5], [3.19, 8.68, 40.82], [1.59, 8.69, 39.89], [3.19, 10.38, 39.01], [1.59, 8.69, 38.11], [3.19, 12.08, 37.15], [1.59, 10.38, 36.45], [3.19, 8.69, 34.62], [1.59, 10.39, 33.9], [3.19, 10.4, 32.94], [1.59, 12.09, 32.03], [3.19, 10.39, 31.12], [1.59, 10.38, 30.24], [3.19, 12.15, 29.39]], "relaxed_positions_A": [[1.6, 2.03, 6.97], [0.0, 1.09, 6.5], [0.0, 0.0, 8.22], [1.6, 3.43, 8.24], [1.6, 2.26, 9.85], [0.0, 1.13, 9.84], [0.0, 0.0, 11.45], [1.6, 3.4, 11.45], [1.6, 2.26, 13.05], [0.0, 1.13, 13.05], [0.0, 0.0, 14.65], [1.6, 3.4, 14.65], [1.6, 2.26, 16.25], [0.0, 1.13, 16.25], [0.0, 0.0, 17.85], [1.6, 3.4, 17.85], [1.6, 2.26, 19.45], [0.0, 1.13, 19.45], [0.0, 0.0, 21.05], [1.6, 3.4, 21.05], [1.6, 2.28, 22.64], [3.2, 1.15, 22.63], [3.2, 13.56, 24.19], [1.6, 3.4, 24.25], [1.6, 2.17, 25.75], [3.2, 1.09, 25.79], [3.2, 0.14, 27.49], [1.6, 3.11, 27.42], [1.6, 6.56, 6.97], [0.0, 5.61, 6.5], [0.0, 4.53, 8.22], [1.6, 7.95, 8.24], [1.6, 6.79, 9.85], [0.0, 5.66, 9.84], [0.0, 4.53, 11.45], [1.6, 7.92, 11.45], [1.6, 6.79, 13.05], [0.0, 5.66, 13.05], [0.0, 4.53, 14.65], [1.6, 7.92, 14.65], [1.6, 6.79, 16.25], [0.0, 5.66, 16.25], [0.0, 4.53, 17.85], [1.6, 7.92, 17.85], [1.6, 6.79, 19.45], [0.0, 5.66, 19.45], [0.0, 4.53, 21.05], [1.6, 7.92, 21.05], [1.6, 6.79, 22.68], [3.2, 5.66, 22.68], [3.2, 4.53, 24.31], [1.6, 7.89, 24.32], [1.6, 6.74, 26.0], [3.2, 5.58, 26.02], [-0.0, 4.24, 27.53], [1.6, 8.11, 27.45], [1.6, 11.08, 6.97], [0.0, 10.14, 6.5], [0.0, 9.06, 8.22], [1.6, 12.48, 8.24], [1.6, 11.32, 9.85], [0.0, 10.18, 9.84], [0.0, 9.05, 11.45], [1.6, 12.45, 11.45], [1.6, 11.32, 13.05], [0.0, 10.19, 13.05], [0.0, 9.05, 14.65], [1.6, 12.45, 14.65], [1.6, 11.32, 16.25], [0.0, 10.19, 16.25], [0.0, 9.05, 17.85], [1.6, 12.45, 17.85], [1.6, 11.32, 19.45], [0.0, 10.19, 19.45], [0.0, 9.05, 21.05], [1.6, 12.45, 21.05], [1.6, 11.29, 22.63], [-0.0, 10.16, 22.65], [3.2, 9.04, 24.28], [1.6, 12.46, 24.18], [1.6, 11.39, 25.79], [3.2, 10.29, 25.79], [3.2, 9.24, 27.34], [1.6, 12.53, 27.39], [1.59, 7.03, 41.54], [3.19, 5.33, 40.87], [1.59, 5.33, 39.93], [3.19, 7.03, 39.05], [1.59, 5.34, 38.15], [3.19, 8.73, 37.2], [1.59, 7.03, 36.49], [3.19, 5.34, 34.66], [1.59, 7.04, 33.98], [3.19, 7.04, 33.02], [1.59, 8.75, 32.11], [3.19, 7.02, 31.25], [1.59, 6.97, 30.4], [3.2, 8.64, 29.48], [1.59, 3.64, 41.54], [3.19, 1.94, 40.87], [1.59, 1.94, 39.93], [3.19, 3.64, 39.05], [1.59, 1.94, 38.15], [3.19, 5.34, 37.2], [1.59, 3.64, 36.49], [3.19, 1.94, 34.66], [1.59, 3.63, 33.96], [3.19, 3.62, 32.99], [1.59, 5.33, 32.14], [3.19, 3.65, 31.17], [1.59, 3.68, 30.32], [3.19, 5.36, 29.56], [1.59, 0.24, 41.54], [3.19, 12.12, 40.87], [1.59, 12.13, 39.93], [3.19, 0.24, 39.05], [1.59, 12.13, 38.15], [3.19, 1.94, 37.2], [1.59, 0.24, 36.49], [3.19, 12.13, 34.66], [1.59, 0.25, 33.92], [3.19, 0.25, 32.95], [1.59, 1.94, 32.06], [3.2, 0.27, 31.11], [1.6, 0.29, 30.25], [3.2, 2.0, 29.35], [1.59, 10.43, 41.54], [3.19, 8.73, 40.87], [1.59, 8.73, 39.93], [3.19, 10.43, 39.05], [1.59, 8.73, 38.15], [3.19, 12.13, 37.2], [1.59, 10.43, 36.49], [3.19, 8.73, 34.66], [1.59, 10.43, 33.93], [3.19, 10.44, 32.97], [1.59, 12.12, 32.06], [3.2, 10.42, 31.11], [1.6, 10.42, 30.26], [3.2, 12.19, 29.39]], "largest_force_eV_per_A": 0.027}, "run_times": ["structure search with the learned potential PET-MAD and D3 (140 atoms): 352 s on 16 vCPUs (AMD EPYC).", "r²SCAN+rVV10 potentials and edges of a bulk crystal in our DFT code (2 atoms): 6 s on 16 vCPUs (Intel Xeon).", "HSE06 band edges of a bulk crystal in our DFT code (2 atoms): 7 s on 16 vCPUs (Intel Xeon).", "r²SCAN+rVV10 relaxation of a slab in our DFT code, 3 runs (56 to 140 atoms): 38 to 235 s each on 16 vCPUs (AMD EPYC).", "r²SCAN+rVV10 single point of a slab in our DFT code, 3 runs (56 to 140 atoms): 30 to 215 s each on 16 vCPUs (AMD EPYC, Intel Xeon)."]}